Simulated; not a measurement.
{"property": "the segregation of a surface solute to a step, and its effect on the step's energy", "crystal": "bcc Mo", "terrace": "(110)", "step": "the step along [1-11]", "guest": "Pb", "series": ["Solutes at the step along [1-11] on Mo(110), by the guest", "Pb as a solute at steps, by the surface and its step"], "method": "Plane-wave PAW DFT in VASP 6.6.1, in r²SCAN+rVV10, PBEsol and RPBE, with the datasets Mo_pv and Pb_d (made for PBE), a cutoff of 400 eV and 0.3 eV of first-order Methfessel–Paxton smearing, from which the energies are extrapolated to none. In rVV10, b is 11.95. PBEsol relaxed the atoms, keeping their symmetry, until no force passed 0.020 eV/Å, with rough real-space projectors and 8 k-points in the whole zone. Each method's energy is a single point on that structure, stretched to the method's own bulk lattice, on 18 k-points in PBEsol and as dense a mesh in the others. The runs have no spin. There is no spin–orbit, zero-point or thermal term. No reconstruction was tried, though some real faces and edges have one. The slab is a (5 4 -1) vicinal face of 69 atoms, about 5 layers thick with its lowest 33 atoms held, whose terraces are 11.5 Å wide. It has one guest in each 8.1 Å along the steps. All sites share that cell and k-mesh, and the single points have a dipole correction.", "definitions": "The guest took the place of one Mo atom in the top layer: in the terrace's middle, in the step's edge, or in its foot, which is the lower terrace's first bare row. It was also added against the step, where the next row would begin, and in each sort of hollow in the terrace's middle. Those slabs have one more Mo atom, which is counted at the bulk metal's energy, as if it came from a kink. Deeper sites, kinks and pairs of guests weren't tried, and any of them may lie lower. The binding is the lowest energy in the terrace's middle less the lowest at the step, so a positive one means that the guest gathers at steps. The ratio of occupancies is the Boltzmann factor of that alone, for dilute guests in equilibrium. The change in the step's energy is for moving one guest from the terraces to each 8.1 Å of step. Distances are PBEsol's, with the edge and the terrace's plane taken at the unrelaxed sites, and neighbours' coordinates are along the step, across it towards the lower terrace, and up from the terrace. A change in the work function is from the clean slab's, is converged only to about 0.04 eV, and is left out where a run's density hadn't settled enough for that.", "known_errors": "This method missed our check against 30 observations of whether a guest gathers at steps, which asked it to beat always guessing steps. The sign of r²SCAN+rVV10's binding was right in 27 of the 29 that it was run on, and PBEsol's and RPBE's in 28 of 30, exactly as many as by that guess. Every wrong sign was that of a binding within about 0.06 eV of zero, and r²SCAN+rVV10's for Fe in Pt compared unlike magnetic states. The test is weak: only two of the observed guests stay on terraces, several were seen as rows and not as single atoms, and it doesn't test the binding's size. Those counts are for our usual k-mesh. On a denser one, r²SCAN+rVV10's binding of S on Cu(100) goes from just under zero to 0.02 eV, which makes that sign wrong too. The cell's size is the largest numerical error that we found. In PBEsol tests of guests on Cu, Mo and Ru, terraces about 1.5 times as wide moved the binding by 0.01 to 0.12 eV, which is 5 to 40% of those over 0.1 eV. From five to seven layers, that of Cu in Mo ranged from 0.30 to 0.35 eV. From five to eight, that of In in Cu fell from 0.13 to 0.09 eV, though on a denser k-mesh only from 0.11 to 0.10. Denser meshes moved four guests' bindings by at most 0.02 eV (17%), but that of S on a thinner slab of Cu(100) from 0.03 to 0.06 eV. For 40 guests on Cu and Ag that we chose for their sensitivity to the mesh, one 1.4 times as dense each way as our usual one moved the bindings by a median of 0.03 eV and by at most 0.05 eV, and those over 0.1 eV by 4 to 30%. On Al, a mesh 1.7 times as dense each way as our usual one moved them by up to 0.05 eV, which took that of Ag from 0.25 to 0.20 eV (20%). Relaxing in each method moved those of In and O on Cu, which have no spin, by under 0.01 eV (5%). In r²SCAN+rVV10 it lowered that of Mo in Cu, whose moment differs between methods, by 0.03 eV (19%). Randomly moved starts found no lower site in four cases.", "binding_to_the_step_eV": {"r²SCAN+rVV10": 0.32, "PBEsol": 0.29, "RPBE": 0.33}, "agreement": "The methods agree on its sign, and their range is 12% of their mean.", "energies_relative_to_that_in_the_terrace_eV": {"in the edge": {"r²SCAN+rVV10": -0.32, "PBEsol": -0.29, "RPBE": -0.3}, "in the foot": {"r²SCAN+rVV10": 1.58, "PBEsol": 1.49, "RPBE": 1.42}, "added against the step": {"r²SCAN+rVV10": -0.28, "PBEsol": -0.27, "RPBE": -0.33}, "added on the terrace": {"r²SCAN+rVV10": 0.45, "PBEsol": 0.45, "RPBE": 0.25}}, "lowest_at_the_step": {"r²SCAN+rVV10": "in the edge, or added against the step, within 0.05 eV", "PBEsol": "in the edge, or added against the step, within 0.05 eV", "RPBE": "added against the step, or in the edge, within 0.05 eV"}, "check_of_the_k_mesh": "On the relaxations' mesh, which is about 1.5 times as coarse each way, PBEsol's binding changes by +33 meV (11%), and its energies relative to the terrace by up to 51 meV. The values' own mesh usually errs by much less.", "log10_of_the_ratio_of_the_best_step_site's_occupancy_to_the_best_terrace_site's": {"25 °C": {"r²SCAN+rVV10": 5.5, "PBEsol": 4.9, "RPBE": 5.6}, "200 °C": {"r²SCAN+rVV10": 3.5, "PBEsol": 3.1, "RPBE": 3.5}, "400 °C": {"r²SCAN+rVV10": 2.4, "PBEsol": 2.2, "RPBE": 2.5}}, "change_in_the_step's_energy_at_this_coverage_meV_per_ang": {"r²SCAN+rVV10": -40, "PBEsol": -36, "RPBE": -40}, "clean_step_energy_from_thicker_slabs_meV_per_ang": {"r²SCAN+rVV10": 179, "PBEsol": 168, "RPBE": 142}, "sites": [{"site": 1, "place": "in the terrace", "nearest_atoms": "6 Mo of the terrace at 2.89 to 3.22 Å and 2 Mo beneath the surface at 3.30 to 3.31 Å", "above_the_terrace's_plane_ang": 0.7, "energy_relative_to_that_in_the_terrace_eV": {"r²SCAN+rVV10": 0.0, "PBEsol": 0.0, "RPBE": 0.0}, "neighbours_from_the_guest_ang": ["Mo 2.78 0.05 -0.80", "Mo -2.78 -0.04 -0.80", "Mo -0.93 -2.63 -0.80", "Mo 1.01 2.60 -0.83", "Mo -1.76 2.48 -0.80", "Mo 1.82 -2.54 -0.77", "Mo -0.89 1.26 -2.91", "Mo 0.91 -1.28 -2.91", "Mo -1.79 -1.27 -2.90", "Mo 1.80 1.26 -2.91"]}, {"site": 2, "place": "in the edge", "nearest_atoms": "2 Mo of the edge at 2.82 to 2.88 Å, 2 Mo of the foot at 3.03 to 3.24 Å, 2 Mo of the terrace at 3.08 to 3.27 Å and 1 Mo beneath the surface at 3.11 Å", "beyond_the_edge_ang": 0.2, "above_the_edge_ang": 0.4, "energy_relative_to_that_in_the_terrace_eV": {"r²SCAN+rVV10": -0.32, "PBEsol": -0.29, "RPBE": -0.3}, "change_in_the_work_function_eV": {"PBEsol": -0.03}, "neighbours_from_the_guest_ang": ["Mo 2.74 -0.31 -0.59", "Mo -2.80 -0.35 -0.60", "Mo -1.04 1.12 -2.61", "Mo -1.03 -2.85 -0.52", "Mo 0.79 -1.48 -2.62", "Mo 1.69 1.08 -2.55", "Mo 1.70 -2.74 -0.50", "Mo -1.91 -1.46 -2.61"]}, {"site": 3, "place": "in the foot", "nearest_atoms": "2 Mo of the edge at 2.75 to 2.86 Å, 2 Mo of the terrace at 2.75 to 2.85 Å and 2 Mo of the foot at 3.00 to 3.25 Å", "beyond_the_edge_ang": 2.04, "above_the_edge_ang": -0.82, "energy_relative_to_that_in_the_terrace_eV": {"r²SCAN+rVV10": 1.58, "PBEsol": 1.49, "RPBE": 1.42}, "neighbours_from_the_guest_ang": ["Mo 1.22 1.94 -1.51", "Mo 1.24 -2.34 0.77", "Mo -1.61 1.81 -1.50", "Mo -1.66 -2.23 0.65", "Mo -2.58 -0.74 -1.35", "Mo 2.87 -0.73 -1.34"]}, {"site": 4, "place": "added against the step", "nearest_atoms": "2 Mo of the terrace at 2.90 to 3.25 Å, 2 Mo of the foot at 2.92 to 3.22 Å and 2 Mo of the edge at 2.93 to 3.24 Å", "beyond_the_edge_ang": 2.63, "above_the_edge_ang": 0.18, "energy_relative_to_that_in_the_terrace_eV": {"r²SCAN+rVV10": -0.28, "PBEsol": -0.27, "RPBE": -0.33}, "change_in_the_work_function_eV": {"PBEsol": 0.01}, "neighbours_from_the_guest_ang": ["Mo -0.91 1.24 -2.46", "Mo 0.92 -1.35 -2.42", "Mo -0.94 -2.76 -0.34", "Mo -1.82 -1.30 -2.32", "Mo 1.80 -2.67 -0.34", "Mo 1.80 1.20 -2.43"]}, {"site": 5, "place": "added on the terrace", "nearest_atoms": "4 Mo of the terrace at 2.83 to 3.20 Å", "above_the_terrace's_plane_ang": 2.23, "energy_relative_to_that_in_the_terrace_eV": {"r²SCAN+rVV10": 0.45, "PBEsol": 0.45, "RPBE": 0.25}, "change_in_the_work_function_eV": {"PBEsol": -0.1}, "neighbours_from_the_guest_ang": ["Mo -0.98 1.28 -2.33", "Mo 0.92 -1.37 -2.32", "Mo 1.76 1.24 -2.28", "Mo -1.81 -1.32 -2.29"]}], "clean_slab_in_PBEsol": {"work_function_eV": 4.45, "atom_of_the_terrace": {"neighbours_within_3.3_ang": 10, "filled_d_states'_centre_relative_to_the_Fermi_level_eV": -2.32}, "atom_of_the_foot": {"neighbours_within_3.3_ang": 12, "filled_d_states'_centre_relative_to_the_Fermi_level_eV": -2.53}, "atom_of_the_edge": {"neighbours_within_3.3_ang": 8, "filled_d_states'_centre_relative_to_the_Fermi_level_eV": -2.2}}, "bulk_lattices_ang": {"r²SCAN+rVV10": {"a": 3.149}, "PBEsol": {"a": 3.128}, "RPBE": {"a": 3.174}}, "doubts": ["Some of these results are doubtful; see the notes after them."], "notes_on_the_results": {"doubts": ["The guest that began in the foot moved by 1.4 Å, and so has largely left that site."]}, "run_times": ["r²SCAN+rVV10 fit of a bulk lattice, in VASP (1 atoms): 108 s on 16 vCPUs (AMD EPYC).", "PBEsol fit of a bulk lattice, in VASP (1 atoms): 34 s on 16 vCPUs (AMD EPYC).", "RPBE fit of a bulk lattice, in VASP (1 atoms): 27 s on 16 vCPUs (Intel Xeon).", "PBEsol relaxation of a slab, in VASP (23 atoms): 602 s on 16 vCPUs (AMD EPYC).", "PBEsol relaxation of a slab, in VASP, 5 runs (69 to 70 atoms): 921 to 3,202 s each on 32 vCPUs (AMD EPYC, Intel Xeon).", "PBEsol single point of a slab, in VASP, 7 runs (69 to 70 atoms): 595 to 1,593 s each on 32 vCPUs (AMD EPYC).", "r²SCAN+rVV10 single point of a slab, in VASP, 5 runs (69 to 70 atoms): 1,429 to 2,560 s each on 32 vCPUs (AMD EPYC, Intel Xeon).", "RPBE single point of a slab, in VASP, 5 runs (69 to 70 atoms): 781 to 1,390 s each on 32 vCPUs (AMD EPYC, Intel Xeon)."]}